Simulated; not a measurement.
{"series": "Local modes of Al_Ga–H_i(+1) across hosts", "what_changes": "the host", "about": "These values are gathered from the members' own records, and the series may have further members that aren't given here. A pair of members is compared in the methods that have both. The methods disagree on it if two put it in opposite orders, each by more than any stated margin, and it's otherwise too close to tell if one is within that margin. Signs are counted likewise. A percentage is null where the mean size is within the margin. Agreement between methods doesn't show that they're right.", "quantities": [{"quantity": "the harmonic wavenumber of the highest local vibrational mode of the defect's light atoms and their neighbours, in cm⁻¹", "methods_and_checks": ["Plane-wave PAW DFT in VASP, by finite displacements, in cells of 64 to 224 sites. Each method relaxes the defect itself, on one fixed lattice. A mode counts as local only outside the host's phonon bands, so a defect with none may still vibrate faster than one whose mode lies in a gap between them. Another method's value is for the mode that is highest in r²SCAN, though it may not be that method's own highest. It's r²SCAN's value times their ratio, which may be from a smaller cell or fewer k-points. A small v is a vacancy. For modes of H, r²SCAN passed a check against 43 measured lines, mostly stretches, in Si, Ge, III–V and II–VI compounds and oxides. Taking the anharmonic fundamental where one is given, it was 3.3% off on average and 12% at worst, and its changes between defects in one host were 15% off, with the right sign in all 61 that were over 3%. Ten of those stretches have only a harmonic value, which was 5% too high on average. With the same anharmonic shifts, HSE06 was about 4% off (mostly too high), PBEsol 6% (mostly too low) and RPBE 3%."], "members": [{"member": "crystalline InGaZnO₄, with Ga and Zn ordered in rows", "note": "In r²SCAN it lies 425% above the host's phonon bands. The light atom with the largest share is H (95%), which is nearest to O at 0.97 Å.", "r²SCAN": 3664.0, "HSE06": 3746.0, "PBEsol": 3466.0, "RPBE": 3553.0}, {"member": "wurtzite GaN", "note": "In r²SCAN it lies 378% above the host's phonon bands. The light atom with the largest share is H (94%), which is nearest to N at 1.01 Å and Ga at 1.92 Å.", "r²SCAN": 3549.0, "HSE06": 3637.0, "PBEsol": 3441.0, "RPBE": 3516.0}, {"member": "β-Ga₂O₃", "note": "In r²SCAN it lies 346% above the host's phonon bands. The light atom with the largest share is H (94%), which is nearest to O at 0.97 Å.", "r²SCAN": 3609.0, "HSE06": 3698.0, "PBEsol": 3421.0, "RPBE": 3508.0}], "agreement": {"margin": 10.0, "all methods": {"on_each_member's_sign": {"agree": 3, "disagree": 0}, "on_each_pair's_order": {"agree": 2, "disagree": 1}}, "HSE06 against r²SCAN": {"on_each_member's_sign": {"agree": 3, "disagree": 0}, "on_each_pair's_order": {"agree": 3, "disagree": 0}, "mean_difference": 86.3, "mean_absolute_difference_as_percent_of_the_mean_size": 2.4, "mean_absolute_difference_in_changes_between_members_as_percent_of_their_mean_size": 6.1}, "PBEsol against r²SCAN": {"on_each_member's_sign": {"agree": 3, "disagree": 0}, "on_each_pair's_order": {"agree": 2, "disagree": 1}, "mean_difference": -165.0, "mean_absolute_difference_as_percent_of_the_mean_size": 4.6, "mean_absolute_difference_in_changes_between_members_as_percent_of_their_mean_size": 78.3}, "RPBE against r²SCAN": {"on_each_member's_sign": {"agree": 3, "disagree": 0}, "on_each_pair's_order": {"agree": 2, "disagree": 0, "too_close_to_tell": 1}, "mean_difference": -81.7, "mean_absolute_difference_as_percent_of_the_mean_size": 2.3, "mean_absolute_difference_in_changes_between_members_as_percent_of_their_mean_size": 67.8}}}]}